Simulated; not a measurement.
{"reaction": "MoCl4 + SiH(CH3)3 → MoHCl3 + SiCl(CH3)3", "what": "Exchange of ligands in the gas: Cl on Mo changes places with H on the Si of SiH(CH3)3.", "about": "One reaction of two uncharged molecules in the gas. The first is a precursor for atomic layer or chemical vapour deposition, a fragment of one or the product of its earlier exchanges, and the other a co-reactant, etchant, by-product or radical that it may meet. Such reactions run where doses overlap, and are only analogues of those on a surface. The reaction was listed by rule, so the same pair may react faster in another way, and its molecules may never have been made. Each is taken as a monomer, though some, such as BH3 and many of Al's, dimerise. Formulas show which atoms are joined, and no multiple bonds.", "method": {"program": "PySCF 2.15.1, in Gaussian basis sets with density fitting. Elements beyond Kr have scalar-relativistic core potentials, and lighter ones no relativity.", "search": "The learned potential OrbMol-v2 searched each molecule's shapes, conformers and spins. It sought the path from random guesses with the bonds half made, and by drawing the free molecules together, and followed each saddle down on both sides. Isomers of one complex are taken to interconvert freely.", "structures": "The lowest few forms of each molecule and the lowest path's saddles were relaxed in ωB97X-D3(BJ), in def2-TZVP with def2-SVP on C and H. So were that path's intermediates, and the reactants' complex and the deepest one where the potential binds them by over 34 kJ/mol, in one whole spin. That functional also gave the harmonic vibrations (by finite differences), the dipoles, the Mayer bond orders and the Hirshfeld charges, whose free atoms are spherical, spin-restricted Hartree–Fock ones.", "energies": "Single points on those structures in def2-TZVPD, with no counterpoise correction. ωB97M-V is the main method, and each molecule has the spin that is lowest in it. Open shells are unrestricted, and so is a singlet saddle, pair's complex or molecule with a partly filled d shell, where ωB97X-D3(BJ) finds that lower. Those states were tested for stability only in that functional, from which the others start. The d⁰ molecules of Cr, Ru and Os were tested too, unless a doubt says otherwise, but are taken as open shells only where all four functionals prefer that by 8 kJ/mol or more, since exact exchange favours it. Other singlet molecules are restricted and untested. r²SCAN has no exact exchange, and usually puts barriers too low. Spin–orbit coupling is left out, but for the levels of free O, OH and halogen atoms, which are from separate first-order PBE0 runs in our DFT code.", "CCSD(T)": "On restricted Hartree–Fock orbitals with a frozen core, in def2-TZVPP, plus MP2's change on going to def2-QZVPP. It isn't extrapolated to a complete basis. Transition metals' outer s and p shells, and the d shells of Ga to Br and In to I, are correlated in these valence bases with no counterpoise correction, which overbinds their saddles and complexes (by up to 26 kJ/mol, or 39%, in a few tests in MP2).", "thermal_terms": "Ideal gases at 1 bar, of rigid rotors with unscaled harmonic vibrations, each in one conformer. The entropy of modes under about 100 cm⁻¹ is damped by Grimme's formula. All the methods share these terms.", "rates": "Transition-state theory from the free reactants over each saddle, with Eckart's tunnelling. That is in series with their meeting, as hard spheres 5 Å across, and with the products' parting, by detailed balance with such a meeting (or for a single product, with its falling apart at kT/h). They're forward rates, in the limit of high pressure, with any complex in a steady state. An error of 10 kJ/mol changes one eightfold at 300 °C. The shared entropies' error can be tenfold too, and isn't in the spread."}, "known_errors": ["Against measurements on small molecules, ωB97M-V missed three of our five marks. Its reaction enthalpies are off by 7 kJ/mol on average (8%) in 27 cases with no transition metal, which passed, and by 20 (24%) in 14 with one, which missed. Its 16 rates of abstraction are off threefold on average, which passed. Its 12 other rates are off twentyfold, and their changes between like cases by 106%, which missed. The worst are its only two of transition metals: Ti(NMe2)4 with NH3 is ten million times too slow, for no known reason, and Fe(CO)4 with H2, which changes spin, 20,000 times too fast. Its 20 activation energies are off by 7 kJ/mol (42%), which missed. In that order CCSD(T), which lacks that Ti case, is off by 6%, 16%, elevenfold, eightfold and 21%. Four more cases have no calculated rate. Nearly all the rates are of silanes and germanes, and none is of Mo, W, Ru, Rh or Ir, nor of an exchange between centres, a silylation, an addition to an oxo or a transfer of O.", "In 47 random cases with a rate, most of them small, a separate search from other random starts gave one over ten times higher in 1 (2%), by 300,000 times, and over ten times lower in 2.", "DFT refines only the potential's lowest saddle for a stage, unless that fails. "], "molecules": {"MoCl4": {"spin": "triplet", "other_spins_over_it_kJ_mol": {"singlet, as one determinant that mixes spins (⟨S²⟩ is 1.00 in ωB97M-V), so the pure spin's gap can be twice this": {"ωB97M-V": 33.9, "PW6B95-D3(BJ)": 32.3, "PBE0-D3(BJ)": 35.2, "r²SCAN-D4": 42.2}}, "reacting_bonds": ["Mo–Cl 2.22 Å, order 1.12"], "charges_e": ["Mo +0.61"], "dipole_D": 0.01, "symmetry_number": 12}, "SiH(CH3)3": {"spin": "singlet", "reacting_bonds": ["Si–H 1.49 Å, order 0.94"], "charges_e": ["Si +0.36"], "dipole_D": 0.64, "symmetry_number": 3}, "MoHCl3": {"spin": "triplet", "other_spins_over_it_kJ_mol": {"singlet, as one determinant that mixes spins (⟨S²⟩ is 1.00 in ωB97M-V), so the pure spin's gap can be twice this": {"ωB97M-V": 38.6, "PW6B95-D3(BJ)": 35.0, "PBE0-D3(BJ)": 37.9, "r²SCAN-D4": 42.8}}, "reacting_bonds": ["Mo–H 1.65 Å, order 0.98"], "charges_e": ["Mo +0.57"], "dipole_D": 0.32, "symmetry_number": 3}, "SiCl(CH3)3": {"spin": "singlet", "reacting_bonds": ["Si–Cl 2.08 Å, order 1.09"], "charges_e": ["Si +0.39"], "dipole_D": 2.32, "symmetry_number": 3}}, "reaction_enthalpy_at_298_K_kJ_mol": {"ωB97M-V": -17.8, "PW6B95-D3(BJ)": -3.7, "PBE0-D3(BJ)": -7.5, "r²SCAN-D4": -2.5, "CCSD(T)": -11.6, "range": "15.3 kJ/mol, 177% of their mean size", "signs": "agree"}, "of_which_zero_point_kJ_mol": -2.4, "reaction_entropy_at_298_K_J_mol_K": 11.7, "ωB97M-V_reaction_free_energy_at_1_bar_kJ_mol": {"100 °C": -22.5, "200 °C": -24.3, "300 °C": -26.2, "400 °C": -28.3}, "paths": [{"whole_spin": "triplet", "tries": 128, "path": "The lowest found. A lower one may exist.", "stages": [{"saddle_between": "the reactants' complex and the products' complex, by descents on the potential, whose saddle is like this one", "imaginary_mode_cm-1": "144i", "enthalpy_over_the_free_reactants_at_298_K_kJ_mol": {"ωB97M-V": 62.7, "PW6B95-D3(BJ)": 63.2, "PBE0-D3(BJ)": 56.7, "r²SCAN-D4": 66.5, "range": "9.8 kJ/mol, 16% of their mean size", "signs": "agree"}, "of_which_zero_point_kJ_mol": 3.8, "entropy_at_298_K_J_mol_K": -170.3, "parting": ["Mo–Cl 2.34 Å, order 0.73", "Si–H 1.81 Å, order 0.30"], "forming": ["Mo–H 1.74 Å, order 0.58", "Si–Cl 2.38 Å, order 0.54"], "other_bonds_between_the_two": ["Mo–Si 3.18 Å, order 0.16"], "charge_on_the_first_reactants_atoms_e": -0.08, "spin_on_them": 1.97, "structure_Å": "Mo 0.00 0.00 0.00; Cl 1.77 -1.47 0.43; Cl -1.59 0.20 1.56; Cl -0.98 -1.41 -1.55; Cl 0.43 1.83 -1.21; C 3.95 -0.91 2.35; H 4.58 -0.40 3.11; H 4.58 -1.11 1.47; H 3.63 -1.87 2.77; Si 2.50 0.21 1.95; H 0.98 0.82 1.19; C 1.51 0.34 3.52; H 0.84 -0.53 3.61; H 2.18 0.34 4.39; H 0.88 1.24 3.53; C 3.24 1.72 1.15; H 4.20 1.96 1.61; H 2.56 2.59 1.22; H 3.42 1.53 0.08"}], "lowest_complexes_found": [{"what": "the reactants' complex", "enthalpy_over_the_free_reactants_at_298_K_kJ_mol": {"ωB97M-V": -40.3, "PW6B95-D3(BJ)": -41.5, "PBE0-D3(BJ)": -45.1, "r²SCAN-D4": -38.1, "range": "7.0 kJ/mol, 17% of their mean size", "signs": "agree"}, "entropy_at_298_K_J_mol_K": -146.8, "parting": ["Mo–Cl 2.25 Å, order 1.06", "Si–H 1.52 Å, order 0.60"], "forming": ["Mo–H 1.91 Å, order 0.28", "Si–Cl 3.55 Å, order 0.02"], "other_bonds_between_the_two": ["Mo–Si 3.29 Å, order 0.16"], "charge_on_the_first_reactants_atoms_e": -0.13, "spin_on_them": 1.98}]}], "rates": {"°C": [100, 200, 300, 400], "log10_rate_constant_cm3_per_molecule_and_s": {"ωB97M-V": [-24.2, -22.2, -20.9, -20.0], "PW6B95-D3(BJ)": [-24.2, -22.3, -21.0, -20.0], "PBE0-D3(BJ)": [-23.3, -21.6, -20.4, -19.5], "r²SCAN-D4": [-24.7, -22.6, -21.3, -20.3], "range": [1.4, 1.0, 0.9, 0.8]}, "ωB97M-V_log10_chance_per_collision": [-14.6, -12.7, -11.5, -10.6], "ωB97M-V_limited_at_300_°C_by": "a saddle", "ωB97M-V_tunnelling_factor_at_the_highest_saddle": [1.0, 1.0, 1.0, 1.0]}, "run_times": ["search over shapes, conformers and spins, with the learned potential OrbMol-v2, 4 runs (5 to 14 atoms): 16 to 29 s each on 4 vCPUs (AMD EPYC, Intel Xeon).", "ωB97X-D3(BJ) relaxations and vibrations, and single points in four functionals, in PySCF, 2 runs (5 atoms): 934 to 1,090 s each on 16 vCPUs (AMD EPYC, Intel Xeon).", "ωB97X-D3(BJ) relaxations and vibrations, and single points in four functionals, in PySCF (14 atoms): 213 s on 4 vCPUs (AMD EPYC).", "ωB97X-D3(BJ) relaxations and vibrations, and single points in four functionals, in PySCF (14 atoms): 279 s on 8 vCPUs (Intel Xeon).", "search for a reaction's path, with the learned potential OrbMol-v2, 2 runs (19 atoms): 398 to 787 s each on 16 vCPUs (AMD EPYC, Intel Xeon).", "ωB97X-D3(BJ) saddle search and vibrations, and single points in four functionals, in PySCF (19 atoms): 2,042 s on 16 vCPUs (AMD EPYC).", "ωB97X-D3(BJ) relaxation of a complex, its vibrations, and single points in four functionals, in PySCF (19 atoms): 2,469 s on 16 vCPUs (AMD EPYC).", "CCSD(T) in a triple-zeta basis, and MP2 in that and a quadruple-zeta one, in PySCF, 2 runs (5 to 14 atoms): 504 to 1,144 s each on 16 vCPUs (AMD EPYC, Intel Xeon).", "CCSD(T) in a triple-zeta basis, and MP2 in that and a quadruple-zeta one, in PySCF, 2 runs (5 to 14 atoms): 525 to 897 s each on 8 vCPUs (Intel Xeon)."]}